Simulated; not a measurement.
{"reaction": "Al(CH3)2Cl + PH3 → Al(CH3)2(PH2) + HCl", "what": "Protolysis in the gas: the PH2 of PH3 takes the place of Cl on Al, and that leaves with its H.", "about": "One reaction of two uncharged molecules in the gas. The first is a precursor for atomic layer or chemical vapour deposition, a fragment of one or the product of its earlier exchanges, and the other a co-reactant, etchant, by-product or radical that it may meet. Such reactions run where doses overlap, and are only analogues of those on a surface. The reaction was listed by rule, so the same pair may react faster in another way, and its molecules may never have been made. Each is taken as a monomer, though some, such as BH3 and many of Al's, dimerise. Formulas show which atoms are joined, and no multiple bonds.", "method": {"program": "PySCF 2.15.1, in Gaussian basis sets with density fitting. Elements beyond Kr have scalar-relativistic core potentials, and lighter ones no relativity.", "search": "The learned potential OrbMol-v2 searched each molecule's shapes, conformers and spins. It sought the path from random guesses with the bonds half made, and by drawing the free molecules together, and followed each saddle down on both sides. Isomers of one complex are taken to interconvert freely.", "structures": "The lowest few forms of each molecule and the lowest path's saddles were relaxed in ωB97X-D3(BJ), in def2-TZVP with def2-SVP on C and H. So were that path's intermediates, and the reactants' complex and the deepest one where the potential binds them by over 34 kJ/mol, in one whole spin. That functional also gave the harmonic vibrations (by finite differences), the dipoles, the Mayer bond orders and the Hirshfeld charges, whose free atoms are spherical, spin-restricted Hartree–Fock ones.", "energies": "Single points on those structures in def2-TZVPD, with no counterpoise correction. ωB97M-V is the main method, and each molecule has the spin that is lowest in it. Open shells are unrestricted, and so is a singlet saddle, pair's complex or molecule with a partly filled d shell, where ωB97X-D3(BJ) finds that lower. Those states were tested for stability only in that functional, from which the others start. The d⁰ molecules of Cr, Ru and Os were tested too, unless a doubt says otherwise, but are taken as open shells only where all four functionals prefer that by 8 kJ/mol or more, since exact exchange favours it. Other singlet molecules are restricted and untested. r²SCAN has no exact exchange, and usually puts barriers too low. Spin–orbit coupling is left out, but for the levels of free O, OH and halogen atoms, which are from separate first-order PBE0 runs in our DFT code.", "CCSD(T)": "On restricted Hartree–Fock orbitals with a frozen core, in def2-TZVPP, plus MP2's change on going to def2-QZVPP. It isn't extrapolated to a complete basis. Transition metals' outer s and p shells, and the d shells of Ga to Br and In to I, are correlated in these valence bases with no counterpoise correction, which overbinds their saddles and complexes (by up to 26 kJ/mol, or 39%, in a few tests in MP2).", "thermal_terms": "Ideal gases at 1 bar, of rigid rotors with unscaled harmonic vibrations, each in one conformer. The entropy of modes under about 100 cm⁻¹ is damped by Grimme's formula. All the methods share these terms.", "rates": "Transition-state theory from the free reactants over each saddle, with Eckart's tunnelling. That is in series with their meeting, as hard spheres 5 Å across, and with the products' parting, by detailed balance with such a meeting (or for a single product, with its falling apart at kT/h). They're forward rates, in the limit of high pressure, with any complex in a steady state. An error of 10 kJ/mol changes one eightfold at 300 °C. The shared entropies' error can be tenfold too, and isn't in the spread."}, "known_errors": ["Against measurements on small molecules, ωB97M-V missed three of our five marks. Its reaction enthalpies are off by 7 kJ/mol on average (8%) in 27 cases with no transition metal, which passed, and by 20 (24%) in 14 with one, which missed. Its 16 rates of abstraction are off threefold on average, which passed. Its 12 other rates are off twentyfold, and their changes between like cases by 106%, which missed. The worst are its only two of transition metals: Ti(NMe2)4 with NH3 is ten million times too slow, for no known reason, and Fe(CO)4 with H2, which changes spin, 20,000 times too fast. Its 20 activation energies are off by 7 kJ/mol (42%), which missed. In that order CCSD(T), which lacks that Ti case, is off by 6%, 16%, elevenfold, eightfold and 21%. Four more cases have no calculated rate. Nearly all the rates are of silanes and germanes, and none is of Mo, W, Ru, Rh or Ir, nor of an exchange between centres, a silylation, an addition to an oxo or a transfer of O.", "In 47 random cases with a rate, most of them small, a separate search from other random starts gave one over ten times higher in 1 (2%), by 300,000 times, and over ten times lower in 2.", "DFT refines only the potential's lowest saddle for a stage, unless that fails. "], "molecules": {"Al(CH3)2Cl": {"spin": "singlet", "reacting_bonds": ["Al–Cl 2.11 Å, order 1.14"], "charges_e": ["Al +0.58"], "dipole_D": 2.18, "symmetry_number": 2}, "PH3": {"spin": "singlet", "reacting_bonds": ["H–P 1.42 Å, order 0.98"], "dipole_D": 0.72, "symmetry_number": 3}, "Al(CH3)2(PH2)": {"spin": "singlet", "reacting_bonds": ["Al–P 2.32 Å, order 1.06"], "charges_e": ["Al +0.52"], "dipole_D": 1.58, "symmetry_number": 1}, "HCl": {"spin": "singlet", "reacting_bonds": ["H–Cl 1.28 Å, order 0.99"], "dipole_D": 1.26, "symmetry_number": 1}}, "reaction_enthalpy_at_298_K_kJ_mol": {"ωB97M-V": 127.0, "PW6B95-D3(BJ)": 123.8, "PBE0-D3(BJ)": 116.6, "r²SCAN-D4": 123.7, "CCSD(T)": 123.1, "range": "10.4 kJ/mol, 8% of their mean size", "signs": "agree"}, "of_which_zero_point_kJ_mol": -4.3, "reaction_entropy_at_298_K_J_mol_K": 4.8, "ωB97M-V_reaction_free_energy_at_1_bar_kJ_mol": {"100 °C": 125.3, "200 °C": 124.6, "300 °C": 123.7, "400 °C": 122.7}, "paths": [{"whole_spin": "singlet", "tries": 216, "path": "The lowest found. A lower one may exist.", "stages": [{"saddle_between": "the reactants' complex and the products' complex, by descents in DFT", "imaginary_mode_cm-1": "490i", "enthalpy_over_the_free_reactants_at_298_K_kJ_mol": {"ωB97M-V": 110.4, "PW6B95-D3(BJ)": 100.2, "PBE0-D3(BJ)": 83.5, "r²SCAN-D4": 87.3, "CCSD(T)": 110.2, "range": "26.9 kJ/mol, 27% of their mean size", "signs": "agree"}, "of_which_zero_point_kJ_mol": -2.3, "entropy_at_298_K_J_mol_K": -153.0, "parting": ["Al–Cl 2.50 Å, order 0.45", "H–P 1.89 Å, order 0.32"], "forming": ["Al–P 2.38 Å, order 0.81", "H–Cl 1.43 Å, order 0.63"], "charge_on_the_first_reactants_atoms_e": -0.03, "structure_Å": "Al 0.00 0.00 0.00; C -0.93 0.40 -1.66; H -0.99 1.48 -1.86; H -0.43 -0.07 -2.52; H -1.97 0.01 -1.65; C 0.11 -1.74 0.88; H -0.89 -2.20 0.99; H 0.73 -2.44 0.30; H 0.55 -1.66 1.89; Cl -1.15 1.45 1.69; P 1.75 1.51 0.55; H 2.91 0.86 1.02; H 2.26 2.20 -0.57; H 0.20 1.93 1.54"}], "lowest_complexes_found": [{"what": "the reactants' complex", "enthalpy_over_the_free_reactants_at_298_K_kJ_mol": {"ωB97M-V": -44.8, "PW6B95-D3(BJ)": -49.7, "PBE0-D3(BJ)": -55.9, "r²SCAN-D4": -52.5, "range": "11.1 kJ/mol, 22% of their mean size", "signs": "agree"}, "entropy_at_298_K_J_mol_K": -142.0, "parting": ["Al–Cl 2.16 Å, order 1.02", "H–P 1.41 Å, order 0.96"], "forming": ["Al–P 2.52 Å, order 0.45", "H–Cl 3.59 Å, order 0.00"], "charge_on_the_first_reactants_atoms_e": -0.29}]}], "rates": {"°C": [100, 200, 300, 400], "log10_rate_constant_cm3_per_molecule_and_s": {"ωB97M-V": [-29.8, -26.3, -24.0, -22.3], "PW6B95-D3(BJ)": [-28.4, -25.2, -23.1, -21.5], "PBE0-D3(BJ)": [-26.2, -23.4, -21.5, -20.2], "r²SCAN-D4": [-26.8, -23.8, -21.9, -20.5], "CCSD(T)": [-29.8, -26.3, -24.0, -22.3], "range": [3.6, 2.9, 2.5, 2.1]}, "ωB97M-V_log10_chance_per_collision": [-20.5, -17.0, -14.7, -13.1], "ωB97M-V_limited_at_300_°C_by": "a saddle", "ωB97M-V_tunnelling_factor_at_the_highest_saddle": [1.0, 1.0, 1.0, 1.0]}, "run_times": ["search over shapes, conformers and spins, with the learned potential OrbMol-v2, 4 runs (2 to 12 atoms): 10 to 28 s each on 4 vCPUs (AMD EPYC, Intel Xeon).", "ωB97X-D3(BJ) relaxations and vibrations, and single points in four functionals, in PySCF, 4 runs (2 to 12 atoms): 8 to 424 s each on 4 vCPUs (AMD EPYC, Intel Xeon).", "search for a reaction's path, with the learned potential OrbMol-v2, 2 runs (14 atoms): 432 to 475 s each on 16 vCPUs (AMD EPYC).", "ωB97X-D3(BJ) saddle search and vibrations, and single points in four functionals, in PySCF (14 atoms): 1,395 s on 8 vCPUs (AMD EPYC).", "ωB97X-D3(BJ) relaxation of a complex, its vibrations, and single points in four functionals, in PySCF (14 atoms): 282 s on 8 vCPUs (AMD EPYC).", "CCSD(T) in a triple-zeta basis, and MP2 in that and a quadruple-zeta one, in PySCF (14 atoms): 1,045 s on 16 vCPUs (AMD EPYC).", "CCSD(T) in a triple-zeta basis, and MP2 in that and a quadruple-zeta one, in PySCF, 2 runs (10 to 12 atoms): 167 to 214 s each on 8 vCPUs (AMD EPYC).", "CCSD(T) in a triple-zeta basis, and MP2 in that and a quadruple-zeta one, in PySCF, 2 runs (2 to 4 atoms): 4 to 7 s each on 4 vCPUs (AMD EPYC)."]}